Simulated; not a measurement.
{"series": "A film of a polar (Pca2₁) fluorite-type crystal (111), 6 cation planes thick, at the polar bulk's lattice, between Ru(0001) electrodes, polarised upwards, with one O vacancy just under cation plane 3 (by its place in the cubic fluorite), on a site that is fourfold in the bulk", "what_changes": "the film", "about": "These values are gathered from the members' own records, and the series may have further members that aren't given here. A pair of members is compared in the methods that have both. The methods disagree on it if two put it in opposite orders, each by more than any stated margin, and it's otherwise too close to tell if one is within that margin. Signs are counted likewise. A percentage is null where the mean size is within the margin. Agreement between methods doesn't show that they're right.", "quantities": [{"quantity": "the energy to make the defect, in eV, against half of O₂", "methods_and_checks": ["Each is a shorted, periodic stack at 0 K, relaxed in r²SCAN+rVV10 in VASP from one domain, with interfaces that the learned potential PET-MAD proposed. The other methods are single points on that structure. The electrodes are strained onto the film, by amounts and in cells that can differ between members. An alloy is one ordered arrangement. A stack with an electrode of pure Fe, Co or Ni has collinear spin, and any other has no spin, even if it's magnetic. A defect can trade electrons with the electrodes, and a charged one is then a sheet of charge, which can cost more than a dilute one would. These energies have no measured values to be checked against. Faces of nearly the same energy can have very different barriers, and the search can miss a lower one. Between HfO₂, Hf₀.₅Zr₀.₅O₂ and ZrO₂ on one electrode, beyond the usual shift between those films, 30% of the barriers differed by over 0.25 eV (14% of their mean), and the worst by 2.5 eV, which can reverse the change on switching. So such a difference may come from the face that was found, and not from the film or electrode."], "members": [{"member": "HfO₂", "note": "There is one in 45 Å², and the emptied site is 5.1 Å above the bottom cation plane. Its cell has 45 Å², with an electrode strained by up to 2%.", "r²SCAN+rVV10": 6.74, "PBEsol": 6.2, "LDA": 6.71, "RPBE": 5.59}, {"member": "Hf₀.₅Zr₀.₅O₂", "note": "There is one in 45 Å², and the emptied site is 5.2 Å above the bottom cation plane. Its cell has 45 Å², with an electrode strained by up to 3%.", "r²SCAN+rVV10": 6.6, "PBEsol": 6.07, "LDA": 6.57, "RPBE": 5.51}, {"member": "ZrO₂", "note": "There is one in 46 Å², and the emptied site is 5.1 Å above the bottom cation plane. Its cell has 46 Å², with an electrode strained by up to 3%.", "r²SCAN+rVV10": 6.39, "PBEsol": 5.88, "LDA": 6.39, "RPBE": 5.31}], "agreement": {"margin": 0.05, "all methods": {"on_each_member's_sign": {"agree": 3, "disagree": 0}, "on_each_pair's_order": {"agree": 3, "disagree": 0}}, "PBEsol against r²SCAN+rVV10": {"on_each_member's_sign": {"agree": 3, "disagree": 0}, "on_each_pair's_order": {"agree": 3, "disagree": 0}, "mean_difference": -0.527, "mean_absolute_difference_as_percent_of_the_mean_size": 8.0, "mean_absolute_difference_in_changes_between_members_as_percent_of_their_mean_size": 8.6}, "LDA against r²SCAN+rVV10": {"on_each_member's_sign": {"agree": 3, "disagree": 0}, "on_each_pair's_order": {"agree": 3, "disagree": 0}, "mean_difference": -0.02, "mean_absolute_difference_as_percent_of_the_mean_size": 0.3, "mean_absolute_difference_in_changes_between_members_as_percent_of_their_mean_size": 8.6}, "RPBE against r²SCAN+rVV10": {"on_each_member's_sign": {"agree": 3, "disagree": 0}, "on_each_pair's_order": {"agree": 3, "disagree": 0}, "mean_difference": -1.11, "mean_absolute_difference_as_percent_of_the_mean_size": 16.8, "mean_absolute_difference_in_changes_between_members_as_percent_of_their_mean_size": 20.0}}}]}